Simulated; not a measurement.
{"formula": "Li8GdO6", "space_group": "R-3", "property": "plasma frequency and Fermi velocity", "method": {"name": "r²SCAN", "program": "The DFT code and BoltzTraP2 26.3.1", "known_error": "In our tests on 28 metals, its plasma frequencies missed the measured ones by 13% in the median and were mostly too high, most of all in the magnets Fe and FeSn, at 1.7 and 2.6 times the measured."}, "notes": ["BoltzTraP2 interpolated the bands from 270 irreducible k-points. The sums over the Fermi surface are at 300 K, without spin–orbit coupling. The plasma frequency is Drude's, unscreened. All electrons are taken to have one mean free path λ, which isn't calculated. Correlations that make electrons heavier are left out.", "These are the figures of the magnetic order that is given, and can change much with that order.", "The remaining notes are on the crystal's structure and ground state.", "Without a U, r²SCAN can turn an insulating oxide or halide with moments into a metal.", "r²SCAN can choose the wrong magnetic order in a metal."], "structure": {"cell": {"a": 5.567, "c": 16.035}, "sites": [["Li", "6c", 0, 0, 0.3566], ["Li", "18f", 0.0163, 0.3112, 0.2101], ["Gd", "3a", 0, 0, 0], ["O", "18f", 0.0041, 0.3553, 0.753]], "relaxed_in": "r²SCAN", "starting_structure": "a guess, made by putting other elements into another crystal's structure, and relaxing or resizing it with learned potentials"}, "values": {"plasma_frequency_eV": 1.14, "rms_fermi_velocity_1e5_m_per_s": 0.91, "resistivity_times_mean_free_path_1e-16_ohm_m2": 38.4, "lowest_plasma_frequency_eV": 1.06, "highest_plasma_frequency_eV": 1.29, "resistivity_times_mean_free_path_along_best_axis_1e-16_ohm_m2": 31.7, "resistivity_times_mean_free_path_along_worst_axis_1e-16_ohm_m2": 43.0, "spin_polarisation_of_current_percent": 100}, "ground_state": {"method": "r²SCAN", "program": "dft", "energy_above_hull_meV_per_atom": 72, "magnetic_order": "ferromagnetic"}, "notes_on_the_results": {"notes": ["The plasma frequency is 1.06 eV in the ab plane and 1.29 along c, with a root mean square of 1.14.", "The resistivity times λ is 43.0 × 10⁻¹⁶ Ω m² in the ab plane and 31.7 along c, with a harmonic mean of 38.4.", "The mean plasma frequency is 1.14 eV for the majority spin and 0.00 eV for the minority spin, which add in squares. In these sums the two spins have 0.58 and 0.00 states per eV and atom. With one relaxation time, the current's spin polarisation is 100%, in favour of the majority spin.", "The remaining notes are on the crystal's structure and ground state.", "The ground state's Fermi level lies about 0.2 eV below a gap of about 4.5 eV, with 1 hole between them for every 15 atoms."]}, "run_times": {"this_property": ["r²SCAN single point with band energies, 3 runs (15 atoms, 1,024 k-points, spin-polarised): from 28 s (bands at 112 k-points) to 30 s (bands at 270 k-points) on 16 vCPUs (Intel Xeon), summing to 86 s.", "BoltzTraP2, band interpolation and Boltzmann transport, 2 runs (15 atoms, 6 bands): 2 s (112 irreducible k-points) and 3 s (270 irreducible k-points) on 4 vCPUs (AMD EPYC).", "Together these used 23 vCPU-minutes."]}}